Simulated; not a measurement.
{"property": "segregation of a dopant, solute or vacancy to a planar fault", "host": "SiC", "host_structure": "4H", "fault": "stacking fault (4,1) on (0 0 0 1)", "guest": "interstitial Na, at a charge of +1", "series": ["Interstitials at the stacking fault (4,1) on (0 0 0 1) in 4H-SiC"], "definition": "A segregation energy is that of the cell with the guest at a site, less that with it at the reference, 11.3 Å from the fault's middle. A negative one means that the fault binds the guest. The fault's numbers are Zhdanov's, counted towards the Si face. The cell has a uniform background of opposite charge, and no free carriers. The record is for this charge alone, which needn't be the stable one. The fault is polar: in r²SCAN an electron's potential energy steps by −0.068 eV across it, as the height rises towards the cation face. So a positive guest lies 0.068 eV higher anywhere above the fault, until free carriers screen the step. Its energies are shifted to count from the crystal on the other side, with the repeated cell's own field taken out. Every method takes r²SCAN's step, so they agree more than they otherwise would. ", "method": "r²SCAN in VASP 6.6.1, with plane waves and PAW, in a fixed periodic cell of 216 sites, in which the faults lie 23 Å apart and the guest 10.7 Å from its images. The learned potential PET-MAD, which knows no charge, relaxed 37 starts, in the empty spheres and bonds near the fault and far from it. r²SCAN relaxed every atom from 29 starts, among them the potential's lowest forms, shaken and without symmetry. It took the PAW files C, Si and Na_pv, and our own optimiser moved the atoms. Any Bader charges are critic2's, on VASP's grid, and any moments are within the PAW spheres. The plane waves had a cutoff of 500 eV, with Gaussian smearing of 0.01 eV, and energies are taken to zero width. The k-mesh was 2×2×1, shifted off Γ. Each final structure was run with and without spin, unless it had closed shells and a gap of over 0.4 eV, and the lower state kept. HSE06 and PBEsol repeated the main sites as single points on r²SCAN's structures, at 500 and 500 eV. The structures were scaled by 1.001 for PBEsol, which brings the pure host to that functional's own volume. HSE06 began from r²SCAN's spin, at the one k-point (¼, ¼, ¼) and with a coarser grid for the orbitals, and its energies add r²SCAN's change from those to its own mesh and grid. There is no spin–orbit coupling, and no vibration or temperature. Neighbours are listed out to 2.30 Å, or to 1.22 times the nearest one's distance if that is more. The clean fault's and the perfect crystal's values are from smaller cells, with their own meshes and cutoffs. VASP's warning BRMIX is harmless where it comes from starting a charged cell with neutral atoms' densities.", "known_errors": "No segregation energy has been checked against a measurement. Wider or longer cells moved ten guests' energies by 0.003 eV (3%) on average, and at most by 0.019. A search with about three times the starts, and harder shakes, changed one of 32 cases drawn at random by over 0.01 eV: an interstitial H, by 0.08. None of those guests had a lone pair. Any checks and tests that are quoted were made in another program, our DFT code, on like cells. On 33 cases in semiconductors, the two programs' segregation energies differed on average by 0.005 eV (2%) in r²SCAN and 0.004 (2%) in HSE06, and at most by 0.04 of 1.5 eV.", "segregation_energy_on_the_lowest_site_found_near_the_fault's_middle_eV": {"r2SCAN": 0.115, "HSE06": 0.121, "PBEsol": 0.114}, "agreement": "The methods agree on the sign. They span 0.007, or 6% of their mean size.", "sites": [{"height_ang": -0.95, "segregation_energy_eV": {"r2SCAN": 1.469, "HSE06": 1.457, "PBEsol": 1.387}, "r2SCAN": {"neighbours_ang": "4 C at 1.986, 6 Si at 2.320", "bader_charge_e": 0.7, "gap_on_a_mesh_that_misses_the_band_edges_eV": 2.26}}, {"height_ang": 0.95, "segregation_energy_eV": {"r2SCAN": 1.894}, "r2SCAN": {"neighbours_ang": "4 Si at 2.109, 3 C at 2.208, 3 C at 2.218", "bader_charge_e": 0.7, "gap_on_a_mesh_that_misses_the_band_edges_eV": 2.23}}, {"height_ang": 1.56, "segregation_energy_eV": {"r2SCAN": 1.514}, "r2SCAN": {"neighbours_ang": "4 C at 1.986, 3 Si at 2.318, 3 Si at 2.326", "bader_charge_e": 0.7, "gap_on_a_mesh_that_misses_the_band_edges_eV": 2.27}}, {"height_ang": -1.57, "segregation_energy_eV": {"r2SCAN": 1.85}, "r2SCAN": {"neighbours_ang": "4 Si at 2.108, 3 C at 2.210, 3 C at 2.216", "bader_charge_e": 0.7, "gap_on_a_mesh_that_misses_the_band_edges_eV": 2.24}}, {"height_ang": -3.47, "segregation_energy_eV": {"r2SCAN": 1.417}, "r2SCAN": {"neighbours_ang": "4 C at 1.986, 3 Si at 2.318, 3 Si at 2.323", "bader_charge_e": 0.7, "gap_on_a_mesh_that_misses_the_band_edges_eV": 2.32}}, {"height_ang": 3.74, "segregation_energy_eV": {"r2SCAN": 0.115, "HSE06": 0.121, "PBEsol": 0.114}, "r2SCAN": {"neighbours_ang": "3 C at 2.087, 3 Si at 2.186, 3 C at 2.364, 3 Si at 2.477", "bader_charge_e": 0.7, "gap_on_a_mesh_that_misses_the_band_edges_eV": 2.33}}, {"height_ang": -4.08, "segregation_energy_eV": {"r2SCAN": 1.795}, "r2SCAN": {"neighbours_ang": "1 Si at 2.104, 3 Si at 2.110, 3 C at 2.207, 3 C at 2.216", "bader_charge_e": 0.7, "gap_on_a_mesh_that_misses_the_band_edges_eV": 2.35}}, {"height_ang": -8.5, "segregation_energy_eV": {"r2SCAN": 1.4}, "r2SCAN": {"neighbours_ang": "4 C at 1.986, 6 Si at 2.322", "bader_charge_e": 0.7, "gap_on_a_mesh_that_misses_the_band_edges_eV": 2.56}}, {"height_ang": 8.51, "segregation_energy_eV": {"r2SCAN": 1.842}, "r2SCAN": {"neighbours_ang": "4 Si at 2.109, 3 C at 2.205, 3 C at 2.217", "bader_charge_e": 0.7, "gap_on_a_mesh_that_misses_the_band_edges_eV": 2.55}}, {"height_ang": 9.11, "segregation_energy_eV": {"r2SCAN": 1.465}, "r2SCAN": {"neighbours_ang": "4 C at 1.985, 3 Si at 2.319, 3 Si at 2.325", "bader_charge_e": 0.7, "gap_on_a_mesh_that_misses_the_band_edges_eV": 2.58}}, {"height_ang": -9.11, "segregation_energy_eV": {"r2SCAN": 1.777}, "r2SCAN": {"neighbours_ang": "1 Si at 2.105, 3 Si at 2.110, 3 C at 2.204, 3 C at 2.218", "bader_charge_e": 0.7, "gap_on_a_mesh_that_misses_the_band_edges_eV": 2.59}}, {"height_ang": 11.31, "role": "the reference", "stands_at_eV": 0.068, "r2SCAN": {"neighbours_ang": "3 C at 2.086, 3 Si at 2.188, 3 C at 2.367, 3 Si at 2.472", "bader_charge_e": 0.7, "gap_on_a_mesh_that_misses_the_band_edges_eV": 2.62}}], "clean_fault_r2SCAN": {"energy_mJ_per_m2": 15.2, "expansion_along_the_normal_ang": -0.001, "volume_for_each_site_ang3": 10.31}, "perfect_crystal_r2SCAN": {"space_group": "P6_3mc (186)", "unstrained_cell_to_which_the_indices_refer": {"a_ang": 3.076, "b_ang": 3.076, "c_ang": 10.071, "alpha": 90.0, "beta": 90.0, "gamma": 120.0}, "bulk_modulus_at_fixed_shape_and_sites_GPa": 228, "unstrained_gap_on_its_own_denser_mesh_eV": 2.61}, "structures_r2SCAN": {"about": "The atoms are those nearest the guest, in Å from it, with z along the fault's normal.", "cell_ang": [[9.228, -5.328, 0.0], [0.0, 10.655, 0.0], [0.0, 0.0, 22.658]], "at_a_height_of_3.74_ang": ["Na 0.000 0.000 0.000", "C -1.593 -0.919 0.987", "C 1.593 -0.919 0.987", "C 0.000 1.839 0.987", "Si -1.683 -0.971 -1.003", "Si 1.682 -0.971 -1.003", "Si 0.000 1.943 -1.003", "C 1.540 0.890 -1.557", "C 0.000 -1.779 -1.557", "C -1.541 0.890 -1.557", "Si 1.595 0.921 1.657", "Si 0.000 -1.841 1.657", "Si -1.595 0.921 1.657"], "at_the_reference": ["Na 0.000 0.000 0.000", "C -1.593 -0.920 0.984", "C 0.000 1.839 0.984", "C 1.593 -0.920 0.984", "Si -1.682 -0.971 -1.008", "Si 0.000 1.942 -1.008", "Si 1.682 -0.971 -1.008", "C 1.540 0.889 -1.562", "C -1.540 0.889 -1.562", "C 0.000 -1.779 -1.562", "Si 1.596 0.921 1.648", "Si 0.000 -1.843 1.648", "Si -1.595 0.921 1.648"]}, "run_times": ["r²SCAN relaxation of the perfect crystal, in VASP (8 atoms): 614 s on 16 vCPUs (AMD EPYC).", "r²SCAN relaxation of a fault, with single points of it and of the perfect crystal, in VASP, 2 runs (18 to 42 atoms): 239 to 619 s each on 32 vCPUs (AMD EPYC, Intel Xeon).", "a search of a guest's sites and forms on the learned potential PET-MAD (216 atoms): 309 s on 16 vCPUs (AMD EPYC).", "r²SCAN runs of the wide cell without a guest, in VASP, 2 runs (216 atoms): 538 to 3,154 s each on 32 vCPUs (AMD EPYC).", "r²SCAN relaxation and single point of a guest at one site, in VASP, 29 runs (217 atoms): 1,914 to 6,243 s each on 32 vCPUs (AMD EPYC, Intel Xeon).", "HSE06 single points on r²SCAN's structures, in VASP, 3 runs (217 atoms): 1,089 to 1,340 s each on 32 vCPUs (AMD EPYC).", "PBEsol search for the perfect crystal's volume, in VASP (8 atoms): 41 s on 16 vCPUs (AMD EPYC).", "PBEsol single points on r²SCAN's structures, in VASP, 3 runs (217 atoms): 149 to 282 s each on 32 vCPUs (AMD EPYC)."]}